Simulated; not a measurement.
{"material": "I4/mmm Bi₂O₂Te(101) on P4₂/mnm MgF₂(110)", "family": "junctions of semiconductors and insulators", "design": {"substrate": "MgF2", "film": "Bi2O2Te", "fit": 1}, "method": "One abrupt interface between two stoichiometric slabs in vacuum, at 0 K, with the film strained to the substrate. Indices are on the axes of each space group's standard setting. Each crystal was relaxed beforehand in r²SCAN+rVV10 in VASP. The learned potential PET-MAD ranked its faces and endings, and with D3 chose the arrangement, and but for magnetic metals and some other magnets set the film's thinning and inner displacements and each slab's far face, which DFT holds as they are. r²SCAN+rVV10 in our DFT code (PAW, 480 eV, dipole correction) relaxed up to 6 Å on each side of the interface, and the same atoms of each slab alone, for up to three pairs of endings. The values are those of the pair with the highest work of separation less the cost of its two cuts, which is the potential's less what the bare slabs gain in DFT. Band edges are those of the unstrained bulk crystals in HSE06, plus any spin–orbit shift, lined up by the atoms' potentials in each slab's middle, and followed to the interface along any field there. The spin–orbit shifts of Bi₂O₂Te are HSE06's own, on that build. They're how far the whole zone's edges move, against the mean potential, when the coupling is turned on.", "check_against_measurements": {"summary": "The valence offsets were compared with published measurements on 103 pairs, whatever face was measured, and the conduction offsets on 40, many of them derived from measured gaps. They were 0.91 and 0.93 eV off (root mean square). Half of the valence offsets were within 0.38 eV, but 19 missed by over 1 eV, and the worst by 3.9 eV. Sorted afterwards, those with a face that is said to be made neutral by a partly filled plane, or with a warning of a field, did no better than predicting no change, and those with a gap of over 6 eV were about 1.2 eV off. The work and the dipole are unchecked. About a fifth of the library was added after this comparison: most of its magnets, ordered alloys and semimetals, every crystal of over 24 atoms, and those with Pr, Nd or a noble gas.", "properties": {"valence offset": {"bar": "missed, with a mean error in a change of 0.92 eV, against a bar of 0.35 and 1.76 for predicting no change", "least_change_taken_as_resolved": "0.95 eV"}, "conduction offset": {"bar": "missed, with a mean error in a change of 0.70 eV, against a bar of 0.35 and 1.42 for predicting no change", "least_change_taken_as_resolved": "0.95 eV"}}}, "known_limit": "Our DFT code often warns that a k-mesh, which is shifted off Γ, lacks the crystal's symmetry. For 107 bulk crystals with that warning, the HSE06 gaps were within 0.1 eV of VASP's. Its effect on the slabs is untested.", "warnings": ["Nothing tests how far the two crystals would react in time, or whether this interface could be grown. Other faces, endings or oxygen contents can give very different values."], "caution": "Some of these results are doubtful; see the notes after them.", "substrate": {"formula": "MgF2", "space_group": "P4_2/mnm", "lattice_lengths_A": [4.586, 4.586, 3.027], "face": "(110)", "cells_in_the_ending": 1, "outer_planes_before_relaxing": "F, Mg₂F₂ at 1.3 Å, F at 2.6 Å", "on_the_relaxed_bare_face": "each element's outermost atom lies at a depth of 0.0 Å for F and 1.1 Å for Mg", "hse06_gap_eV": 9.63, "r2scan_rvv10_gap_without_spin_orbit_coupling_eV": 8.14, "spin_orbit_coupling_included": false, "bare_ionisation_energy_eV": 11.38, "bare_electron_affinity_eV": 1.75}, "film": {"formula": "Bi2O2Te", "space_group": "I4/mmm", "lattice_lengths_A": [3.98, 3.98, 12.696], "face": "(101)", "cells_in_the_ending": 1, "outer_planes_before_relaxing": "Bi, O at 0.4 Å, Te at 1.3 Å, O at 2.3 Å", "on_the_relaxed_bare_face": "each element's outermost atom lies at a depth of 0.0 Å for Bi, 0.2 Å for O and 0.9 Å for Te", "note": "The lattice lengths are the unstrained crystal's, and the bare levels the strained film's.", "hse06_gap_eV": 0.1, "r2scan_rvv10_gap_without_spin_orbit_coupling_eV": 0.18, "spin_orbit_coupling_included": true, "bare_ionisation_energy_eV": 4.21, "bare_electron_affinity_eV": 4.11}, "fit": "3 cells of Bi₂O₂Te(101) on 4 of MgF₂(110), with [13-1] along [1-12], in 78.5 Å² and 234 atoms; the film is strained by +1.4% and −2.5% in the plane and +0.6% along its normal", "values": {"valence_offset_eV": 7.54, "conduction_offset_eV": -1.99, "work_of_separation_J_per_m2": 0.32, "shortest_distance_across_A": 2.72, "interface_dipole_eV": 0.37, "alignment": "straddling (type I), with the lower conduction edge in Bi₂O₂Te and the higher valence edge in Bi₂O₂Te"}, "standard_errors": {}, "definitions": {"valence_offset_eV": "The film's valence edge less the substrate's.", "conduction_offset_eV": "The film's conduction edge less the substrate's.", "work_of_separation_J_per_m2": "The energy to part the interface into two relaxed slabs, with the film still strained.", "shortest_distance_across_A": "The shortest distance between an atom of the substrate and one of the film.", "interface_dipole_eV": "How far joining raises the film's levels against the substrate's, from where a common vacuum level puts them."}, "search": ["the learned potential PET-MAD, with D3's dispersion, relaxed 32 placings, and has a work of separation of 0.42 J/m² for this one", "MgF₂ ends, before relaxing and in one cell of its face, in F, Mg₂F₂ at 1.3 Å, F at 2.6 Å", "Bi₂O₂Te ends, before relaxing and in one cell of its face, in Bi, O at 0.4 Å, Te at 1.3 Å, O at 2.3 Å"], "other_endings": [], "bonding": "shortest distance across 2.72 Å (Bi–F, the film's atom first); contacts within 1.17 times their covalent radii and 0.7 Å of both atoms' shortest: none", "structure": {"cell_A": [[6.053, 6.486, 0.0], [-6.053, 6.486, 0.0], [0.0, 0.0, 56.0]], "symbols": "F Mg Mg F F F F Mg Mg F F F F Mg Mg F F F F Mg Mg F F F F Mg Mg F F F F Mg Mg F F F F Mg Mg F F F F Mg Mg F F F F Mg Mg F F F F Mg Mg F F F F Mg Mg F F F F Mg Mg F F F F Mg Mg F F F F Mg Mg F F F F Mg Mg F F F F Mg Mg F F F F Mg Mg F F F F Mg Mg F F F F Mg Mg F F F F Mg Mg F F F F Mg Mg F F F F Mg Mg F F F F Mg Mg F F F F Mg Mg F F F Bi O Te O Bi Bi O Te O Bi Bi O Te O Bi Bi O Te O Bi Bi O Te O Bi Bi O Te O Bi Bi O Te O Bi Bi O Te O Bi Bi O Te O Bi Bi O Te O Bi Bi O Te O Bi Bi O Te O Bi Bi O Te O Bi Bi O Te O Bi Bi O Te O Bi Bi O Te O Bi Bi O Te O Bi Bi O Te O Bi", "substrate_atoms": 144, "positions_from_the_learned_potential_A": [[-3.03, 6.49, 6.82], [-3.02, 9.73, 8.23], [-1.52, 6.49, 7.97], [-1.51, 8.5, 8.02], [-1.51, 10.96, 8.01], [-3.03, 6.48, 9.38], [3.03, 3.25, 10.14], [-3.03, 6.49, 11.35], [-1.51, 9.73, 11.43], [4.54, 5.2, 11.39], [-1.51, 7.77, 11.38], [-3.03, 9.73, 12.68], [-3.03, 6.49, 13.37], [-3.03, 9.73, 14.65], [-1.51, 6.49, 14.65], [-1.51, 8.45, 14.65], [-1.51, 11.01, 14.65], [-3.03, 6.49, 15.93], [-3.03, 9.73, 16.61], [-3.03, 6.49, 17.89], [-1.51, 9.73, 17.89], [4.54, 5.21, 17.89], [-1.51, 7.77, 17.89], [-3.03, 9.73, 19.17], [-3.03, 6.49, 19.85], [3.03, 3.24, 21.14], [-1.52, 6.49, 21.09], [-1.51, 8.44, 21.16], [-1.51, 11.02, 21.18], [-3.02, 6.5, 22.43], [-3.02, 9.71, 23.13], [-3.02, 6.48, 24.34], [-1.5, 9.72, 24.48], [4.53, 5.24, 24.52], [-1.49, 7.71, 24.59], [-3.03, 9.72, 25.65], [-0.0, 0.01, 6.82], [0.0, 3.24, 8.23], [-4.54, 6.49, 7.97], [1.52, 2.02, 8.02], [1.52, 4.47, 8.01], [-0.0, 12.97, 9.38], [-0.0, 3.25, 10.14], [0.0, 0.0, 11.35], [1.51, 3.24, 11.43], [1.51, 5.2, 11.39], [-4.54, 7.77, 11.38], [0.0, 3.24, 12.68], [0.0, 0.0, 13.37], [0.0, 3.24, 14.65], [-4.54, 6.49, 14.65], [1.51, 1.96, 14.65], [1.51, 4.52, 14.65], [0.0, 0.0, 15.93], [0.0, 3.24, 16.61], [0.0, 0.0, 17.89], [1.51, 3.24, 17.89], [1.51, 5.21, 17.89], [-4.54, 7.77, 17.89], [0.0, 3.24, 19.17], [0.0, 0.0, 19.85], [-0.0, 3.24, 21.14], [-4.54, 6.49, 21.1], [1.51, 1.96, 21.17], [1.51, 4.53, 21.18], [-0.0, 0.01, 22.43], [-0.01, 3.22, 23.13], [6.05, 6.48, 24.34], [1.51, 3.23, 24.46], [1.52, 5.24, 24.52], [-4.54, 7.71, 24.57], [0.0, 3.24, 25.65], [-0.0, 6.49, 6.82], [0.0, 9.73, 8.23], [1.51, 6.49, 7.97], [1.52, 8.5, 8.02], [1.52, 10.96, 8.01], [-0.0, 6.48, 9.38], [-0.0, 9.73, 10.14], [0.0, 6.49, 11.35], [1.51, 9.73, 11.43], [-4.54, 5.2, 11.39], [1.51, 7.77, 11.38], [-0.0, 9.73, 12.68], [0.0, 6.49, 13.37], [-0.0, 9.73, 14.65], [1.51, 6.49, 14.65], [1.51, 8.45, 14.65], [1.51, 11.01, 14.65], [0.0, 6.49, 15.93], [-0.0, 9.73, 16.61], [0.0, 6.49, 17.89], [1.51, 9.73, 17.89], [-4.54, 5.21, 17.89], [1.51, 7.77, 17.89], [-0.0, 9.73, 19.17], [0.0, 6.49, 19.85], [0.0, 9.73, 21.14], [1.51, 6.49, 21.08], [1.51, 8.44, 21.16], [1.51, 11.02, 21.18], [0.0, 6.5, 22.41], [0.0, 9.7, 23.13], [0.01, 6.48, 24.3], [1.51, 9.72, 24.47], [-4.54, 5.25, 24.52], [1.52, 7.72, 24.55], [0.01, 9.79, 25.68], [3.02, 6.49, 6.82], [-3.02, 3.24, 8.23], [4.54, 6.49, 7.97], [-1.51, 2.02, 8.02], [-1.51, 4.47, 8.01], [3.02, 6.48, 9.38], [-3.03, 3.25, 10.14], [3.03, 6.49, 11.35], [-1.51, 3.24, 11.43], [-1.51, 5.2, 11.39], [4.54, 7.77, 11.38], [3.03, 9.73, 12.68], [3.03, 6.49, 13.37], [3.03, 9.73, 14.65], [4.54, 6.49, 14.65], [-1.51, 1.96, 14.65], [-1.51, 4.52, 14.65], [3.03, 6.49, 15.93], [3.03, 9.73, 16.61], [3.03, 6.49, 17.89], [-1.51, 3.24, 17.89], [-1.51, 5.21, 17.89], [4.54, 7.77, 17.89], [3.03, 9.73, 19.17], [3.03, 6.49, 19.85], [3.03, 9.73, 21.14], [4.54, 6.49, 21.09], [-1.51, 1.96, 21.16], [-1.52, 4.53, 21.18], [3.03, 6.5, 22.41], [3.03, 9.7, 23.13], [3.02, 6.48, 24.3], [-1.53, 3.23, 24.48], [-1.5, 5.25, 24.52], [4.52, 7.71, 24.59], [-3.04, 3.31, 25.68], [-4.55, 7.04, 49.18], [-2.51, 5.93, 48.92], [1.53, 9.25, 48.29], [-4.53, 6.3, 47.13], [-2.52, 5.15, 46.9], [-4.53, 8.05, 45.57], [-2.51, 6.88, 45.27], [1.52, 10.37, 44.34], [-4.53, 7.4, 43.39], [-2.51, 6.26, 43.02], [3.54, 9.12, 41.84], [-2.51, 7.99, 41.47], [-4.53, 5.04, 40.52], [3.54, 8.56, 39.57], [-2.51, 7.43, 39.2], [-2.51, 3.8, 38.02], [1.52, 9.15, 37.65], [-4.53, 6.2, 36.7], [-2.52, 3.24, 35.75], [1.52, 8.59, 35.38], [-2.51, 4.96, 34.2], [1.52, 10.32, 33.83], [-4.54, 7.35, 32.93], [-2.52, 4.35, 31.97], [1.53, 9.65, 31.65], [-2.53, 6.08, 30.31], [-4.53, 4.9, 30.11], [1.52, 1.96, 28.94], [-2.55, 5.33, 28.29], [1.52, 10.63, 28.03], [-0.51, 7.04, 49.18], [1.52, 5.93, 48.92], [-0.48, 2.76, 48.29], [-0.49, 6.3, 47.13], [1.52, 5.15, 46.9], [-0.5, 8.05, 45.57], [1.52, 6.88, 45.27], [-0.5, 3.88, 44.34], [-0.5, 7.4, 43.39], [1.52, 6.26, 43.02], [1.52, 2.64, 41.84], [1.52, 7.99, 41.47], [-0.5, 5.04, 40.52], [1.52, 2.08, 39.57], [1.52, 7.43, 39.2], [1.52, 3.8, 38.02], [-0.5, 2.67, 37.65], [-0.5, 6.2, 36.7], [1.52, 3.24, 35.75], [-0.5, 2.1, 35.38], [1.52, 4.96, 34.2], [-0.5, 3.83, 33.83], [-0.5, 7.35, 32.94], [1.52, 4.35, 31.96], [-0.5, 3.18, 31.65], [1.52, 6.08, 30.3], [-0.51, 4.94, 30.13], [-0.52, 8.42, 28.98], [1.52, 5.31, 28.27], [-0.52, 4.15, 28.08], [3.52, 7.04, 49.18], [-0.49, 12.41, 48.92], [-2.5, 9.25, 48.29], [3.54, 6.3, 47.13], [-0.5, 11.63, 46.9], [3.54, 8.05, 45.57], [5.56, 6.88, 45.27], [3.54, 3.88, 44.34], [3.54, 7.4, 43.39], [5.56, 6.26, 43.02], [-0.5, 9.12, 41.84], [-0.5, 1.51, 41.47], [3.54, 5.04, 40.52], [-0.5, 8.56, 39.57], [-0.5, 0.94, 39.2], [-0.5, 10.28, 38.02], [-2.51, 9.15, 37.65], [3.54, 6.2, 36.7], [-0.5, 9.72, 35.75], [-2.51, 8.59, 35.38], [-0.5, 11.44, 34.2], [3.54, 3.83, 33.83], [3.53, 7.35, 32.94], [-0.49, 10.83, 31.97], [-2.5, 9.66, 31.65], [5.58, 6.08, 30.3], [3.55, 4.94, 30.13], [3.55, 8.42, 28.98], [-0.46, 11.81, 28.28], [3.55, 4.16, 28.08]], "relaxed_positions_A": [[-3.03, 6.49, 6.82], [-3.02, 9.73, 8.23], [-1.52, 6.49, 7.97], [-1.51, 8.5, 8.02], [-1.51, 10.96, 8.01], [-3.03, 6.48, 9.38], [3.03, 3.25, 10.14], [-3.03, 6.49, 11.35], [-1.51, 9.73, 11.43], [4.54, 5.2, 11.39], [-1.51, 7.77, 11.38], [-3.03, 9.73, 12.68], [-3.03, 6.49, 13.37], [-3.03, 9.73, 14.65], [-1.51, 6.49, 14.65], [-1.51, 8.45, 14.65], [-1.51, 11.01, 14.65], [-3.03, 6.49, 15.93], [-3.03, 9.73, 16.61], [-3.03, 6.49, 17.89], [-1.51, 9.73, 17.89], [4.54, 5.21, 17.89], [-1.51, 7.77, 17.89], [-3.03, 9.73, 19.17], [-3.03, 6.49, 19.85], [3.03, 3.25, 21.16], [-1.51, 6.49, 21.12], [-1.51, 8.45, 21.14], [-1.51, 11.02, 21.13], [-3.02, 6.48, 22.43], [-3.02, 9.76, 23.11], [-3.02, 6.52, 24.37], [-1.5, 9.75, 24.49], [4.53, 5.28, 24.53], [-1.5, 7.75, 24.48], [-3.02, 9.72, 25.62], [-0.0, 0.01, 6.82], [0.0, 3.24, 8.23], [-4.54, 6.49, 7.97], [1.52, 2.02, 8.02], [1.52, 4.47, 8.01], [-0.0, 12.97, 9.38], [-0.0, 3.25, 10.14], [0.0, 0.0, 11.35], [1.51, 3.24, 11.43], [1.51, 5.2, 11.39], [-4.54, 7.77, 11.38], [0.0, 3.24, 12.68], [0.0, 0.0, 13.37], [0.0, 3.24, 14.65], [-4.54, 6.49, 14.65], [1.51, 1.96, 14.65], [1.51, 4.52, 14.65], [0.0, 0.0, 15.93], [0.0, 3.24, 16.61], [0.0, 0.0, 17.89], [1.51, 3.24, 17.89], [1.51, 5.21, 17.89], [-4.54, 7.77, 17.89], [0.0, 3.24, 19.17], [0.0, 0.0, 19.85], [-0.0, 3.25, 21.16], [-4.54, 6.49, 21.13], [1.51, 1.96, 21.14], [1.51, 4.53, 21.13], [-0.0, -0.0, 22.43], [-0.01, 3.28, 23.11], [6.05, 6.52, 24.37], [1.51, 3.26, 24.48], [1.51, 5.28, 24.52], [-4.54, 7.75, 24.46], [-0.0, 3.23, 25.62], [-0.0, 6.49, 6.82], [0.0, 9.73, 8.23], [1.51, 6.49, 7.97], [1.52, 8.5, 8.02], [1.52, 10.96, 8.01], [-0.0, 6.48, 9.38], [-0.0, 9.73, 10.14], [0.0, 6.49, 11.35], [1.51, 9.73, 11.43], [-4.54, 5.2, 11.39], [1.51, 7.77, 11.38], [0.0, 9.73, 12.68], [0.0, 6.49, 13.37], [0.0, 9.73, 14.65], [1.51, 6.49, 14.65], [1.51, 8.45, 14.65], [1.51, 11.01, 14.65], [0.0, 6.49, 15.93], [0.0, 9.73, 16.61], [0.0, 6.49, 17.89], [1.51, 9.73, 17.89], [-4.54, 5.21, 17.89], [1.51, 7.77, 17.89], [0.0, 9.73, 19.17], [0.0, 6.49, 19.85], [0.0, 9.73, 21.16], [1.51, 6.49, 21.12], [1.51, 8.45, 21.14], [1.51, 11.02, 21.13], [0.01, 6.49, 22.42], [0.01, 9.76, 23.12], [0.01, 6.52, 24.36], [1.51, 9.76, 24.5], [-4.54, 5.29, 24.52], [1.51, 7.76, 24.5], [0.0, 9.81, 25.66], [3.02, 6.49, 6.82], [-3.02, 3.24, 8.23], [4.54, 6.49, 7.97], [-1.51, 2.02, 8.02], [-1.51, 4.47, 8.01], [3.02, 6.48, 9.38], [-3.03, 3.25, 10.14], [3.03, 6.49, 11.35], [-1.51, 3.24, 11.43], [-1.51, 5.2, 11.39], [4.54, 7.77, 11.38], [3.03, 9.73, 12.68], [3.03, 6.49, 13.37], [3.03, 9.73, 14.65], [4.54, 6.49, 14.65], [-1.51, 1.96, 14.65], [-1.51, 4.52, 14.65], [3.03, 6.49, 15.93], [3.03, 9.73, 16.61], [3.03, 6.49, 17.89], [-1.51, 3.24, 17.89], [-1.51, 5.21, 17.89], [4.54, 7.77, 17.89], [3.03, 9.73, 19.17], [3.03, 6.49, 19.85], [3.03, 9.73, 21.16], [4.54, 6.49, 21.12], [-1.51, 1.96, 21.14], [-1.51, 4.53, 21.13], [3.02, 6.49, 22.42], [3.02, 9.76, 23.12], [3.02, 6.52, 24.36], [-1.53, 3.26, 24.49], [-1.5, 5.28, 24.53], [4.53, 7.75, 24.48], [-3.03, 3.32, 25.66], [-4.55, 7.01, 49.25], [-2.51, 5.9, 48.99], [1.53, 9.21, 48.36], [-4.53, 6.27, 47.2], [-2.52, 5.12, 46.97], [-4.54, 8.02, 45.64], [-2.51, 6.84, 45.34], [1.52, 10.33, 44.41], [-4.54, 7.37, 43.46], [-2.52, 6.23, 43.09], [3.54, 9.09, 41.9], [-2.52, 7.96, 41.54], [-4.53, 5.01, 40.59], [3.54, 8.53, 39.64], [-2.52, 7.39, 39.27], [-2.52, 3.77, 38.08], [1.52, 9.12, 37.72], [-4.53, 6.17, 36.77], [-2.52, 3.2, 35.82], [1.52, 8.55, 35.45], [-2.52, 4.93, 34.26], [1.52, 10.28, 33.9], [-4.53, 7.32, 32.98], [-2.52, 4.32, 32.02], [1.52, 9.62, 31.74], [-2.53, 6.05, 30.35], [-4.53, 4.87, 30.16], [1.52, 1.92, 28.93], [-2.55, 5.31, 28.32], [1.52, 10.61, 28.11], [-0.51, 7.01, 49.25], [1.52, 5.9, 48.99], [-0.48, 2.73, 48.36], [-0.5, 6.27, 47.2], [1.52, 5.12, 46.97], [-0.5, 8.02, 45.64], [1.52, 6.84, 45.34], [-0.5, 3.85, 44.41], [-0.5, 7.37, 43.46], [1.52, 6.23, 43.09], [1.52, 2.6, 41.9], [1.52, 7.96, 41.54], [-0.5, 5.01, 40.59], [1.52, 2.04, 39.64], [1.52, 7.39, 39.27], [1.52, 3.77, 38.08], [-0.5, 2.64, 37.72], [-0.5, 6.17, 36.77], [1.52, 3.2, 35.82], [-0.5, 2.07, 35.45], [1.52, 4.93, 34.26], [-0.5, 3.8, 33.9], [-0.5, 7.32, 32.98], [1.52, 4.32, 32.02], [-0.51, 3.14, 31.74], [1.52, 6.05, 30.36], [-0.51, 4.89, 30.17], [-0.51, 8.38, 28.97], [1.52, 5.28, 28.33], [-0.51, 4.12, 28.14], [3.52, 7.01, 49.25], [-0.5, 12.38, 48.99], [-2.5, 9.21, 48.36], [3.54, 6.27, 47.2], [-0.5, 11.6, 46.97], [3.53, 8.02, 45.64], [5.56, 6.84, 45.34], [3.54, 3.85, 44.41], [3.54, 7.37, 43.46], [5.55, 6.23, 43.09], [-0.5, 9.09, 41.9], [-0.5, 1.48, 41.54], [3.54, 5.01, 40.59], [-0.5, 8.53, 39.64], [-0.5, 0.91, 39.27], [-0.5, 10.25, 38.08], [-2.52, 9.12, 37.72], [3.54, 6.17, 36.77], [-0.5, 9.69, 35.82], [-2.52, 8.55, 35.45], [-0.5, 11.41, 34.26], [3.54, 3.8, 33.9], [3.54, 7.32, 32.98], [-0.5, 10.8, 32.02], [-2.51, 9.63, 31.74], [5.57, 6.05, 30.35], [3.55, 4.89, 30.17], [3.54, 8.38, 28.97], [-0.46, 11.8, 28.32], [3.55, 4.12, 28.14]], "largest_force_eV_per_A": 0.037}, "notes_on_the_results": {"warnings": ["Spin–orbit coupling may close or invert Bi₂O₂Te's gap, so its edges may be out by a few tenths of an eV.", "The comparison with measurements had no search of the whole zone, and took every spin–orbit shift from r²SCAN, so it doesn't test how the edges of Bi₂O₂Te are found here."]}, "run_times": ["structure search with the learned potential PET-MAD and D3 (234 atoms): 661 s on 16 vCPUs (AMD EPYC).", "r²SCAN+rVV10 potentials and edges of a bulk crystal in our DFT code, 2 runs (5 to 6 atoms): 3 to 5 s each on 16 vCPUs (AMD EPYC, Intel Xeon).", "HSE06 band edges of a bulk crystal in our DFT code, 2 runs (5 to 6 atoms): 5 to 6 s each on 16 vCPUs (AMD EPYC, Intel Xeon).", "r²SCAN+rVV10 relaxation of a slab in our DFT code, 3 runs (90 to 234 atoms): 49 to 804 s each on 16 vCPUs (AMD EPYC, Intel Xeon).", "r²SCAN+rVV10 single point of a slab in our DFT code (234 atoms): 278 s on 60 vCPUs (Intel Xeon).", "r²SCAN+rVV10 single point of a slab in our DFT code, 2 runs (90 to 144 atoms): 146 to 167 s each on 16 vCPUs (AMD EPYC, Intel Xeon).", "HSE06 band edges of MgF₂, at listed points and over the zone, in our DFT code (6 atoms): 9 s on 16 vCPUs (AMD EPYC).", "HSE06 band edges of Bi₂O₂Te, at listed points and over the zone, in our DFT code (5 atoms): 12 s on 16 vCPUs (AMD EPYC).", "HSE06 band edges of Bi₂O₂Te over the zone, without and with spin–orbit coupling, each started from r²SCAN, in our DFT code (5 atoms): 234 s on 16 vCPUs (Intel Xeon)."]}